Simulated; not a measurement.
{"film": "amorphous In–Ga–Zn oxide (In:Ga:Zn = 3:2:1)", "defect": "one H in an oxygen vacancy", "series": "Single H atoms in oxygen vacancies in amorphous In–Ga–Zn oxide (In:Ga:Zn = 3:2:1), from site to site", "method": "Plane-wave PAW DFT in our DFT code, at the one k-point (¼, ¼, ¼) and at the film's own fixed lattice. r²SCAN found the structures, with the middle of a smooth cutoff at 330 eV in the searches and then at 540 eV. HSE06, DD-PBE0 and HISS are single points at those structures, at 510 eV. DD-PBE0 has 1/ε∞ = 0.267 of exact exchange, by the film's calculated ε∞, and HISS is a double range-separated hybrid. An even number of electrons was relaxed without spin, and then tested for a lower magnetic state in r²SCAN, but in the hybrids only at saddles with a narrow gap. \"HSE06, relaxed\" is no single point, but has each structure converged again in HSE06. At each charge DFT relaxed starting structures about the site, and for a full shell that stayed there a learned potential proposed more. The lowest form at the site was taken, which needn't be the lowest in the cell. Where hops were searched, it then settled, step by step, into any lower minimum that it reaches with its electrons kept, either over less than 0.2 eV or, if that minimum is no hop away, by a way no higher than its lowest hop. Values are for the settled form unless they say otherwise. Only forms with the H on metal were searched, and a hydroxyl beside trapped electrons may lie lower. Further electrons count as the defect's if a metal within 4.2 Å of the H has a good share of them, so their trap may be a new bond beside it. Some starts at −1 moved metals or an O by 1 to 3 Å to make room for one, and how fast such a form arises is unknown. The learned potential followed up only the first round of those starts, and only where that gave a new or lower form. A hop moves an O or H by over 1.5 Å to another site, or changes what an H is bonded to. It keeps any trapped electrons at every minimum and saddle on its way, and in r²SCAN has a barrier back of at least 0.15 eV. Its barrier is r²SCAN's highest saddle over the start, with no zero-point energy or correction for images. Where it has several, those within 0.1 eV of that one were tested too, and some lower ones, as where its prefactor is large. Its rate adds the waiting time over any of them that lengthens the wait by a quarter or more in some method. An untested one may still be the slowest. A rate is along that one way, and counts no time in any minimum but the start. A hop's end may fall further. A single hop may be undone, so these aren't the activation energies of diffusion. Climbing-image nudged elastic bands (NEBs) ran towards the likeliest neighbouring minima. A saddle was sought at each hump, and any that converged was relaxed down both sides, until saddles, or NEBs with no hump, joined the two ends, or a few rounds had run. The lowest hops found are given, with each sort of end in turn. Rates are from harmonic transition-state theory with quantum modes and no thermal expansion, times Skodje and Truhlar's tunnelling factor for a parabolic barrier. A prefactor is one saddle's rate divided by exp(−barrier/kT), so it includes the zero-point energy, which the barrier leaves out. Every method's rate has r²SCAN's prefactor, in which any other mode within 15 cm⁻¹ of zero counts as 15. The modes are the whole cell's, at the lower cutoff. Structures and charges are r²SCAN's. In, Ga and Zn count as bonded to O within 2.65, 2.35 and 2.5 Å, and to H within 2.45, 2.2 and 2.25. A bond to O is broken or made if it passes that by 0.15 Å on both sides. Coordinates are in Å from the O, the vacant site, the H or the middle of two H.", "film's_making": "The film is modelled by 8 cubic, periodic and stoichiometric cells of 174 atoms, with no surface and no hydrogen of their own. A learned potential cooled each from a melt, at 10 K/ps from 1,900 to 700 K, at no pressure. r²SCAN relaxed the cells to zero pressure, though a cube keeps a shear stress of about 1 GPa, and aged them: it put a vacancy (neutral, and +2) or a proton at each O, or a hydride beside each metal atom, relaxed, undid that and relaxed again, and kept any form that was over 0.04 eV lower with no O–O or metal–metal bond. A wider search can still find lower ones. A sputtered or ALD film isn't made so, and its structure may differ.", "known_errors": "At 34 sites r²SCAN's search was repeated with twice the effort and another seed. Of their 50 lowest barriers, 37 stayed within 0.05 eV. The rest moved by a median of 24%, and three several-fold, mostly as the defect began in another form. At the full cutoff and with opposite finite differences, 12 hops' r²SCAN prefactors moved by 0.08 of a decade (root mean square; 20%), but the harmonic approximation itself wasn't tested. Converged again in cells eight times as large, in r²SCAN at the lower cutoff, 61 barriers moved by 0.10 eV (root mean square; 12% of their mean), and most where the defect rearranges the film widely. Nine more had saddles whose filled level lay over r²SCAN's conduction edge or within 0.3 eV of it, and at least four of those ionised. Even with their electrons kept at the defect, the nine fell by 25% on average (17% in HSE06 at those structures), and two by over 75%. At the same structures, 31 r²SCAN barriers differed in VASP by 0.05 eV (root mean square; 6%). Against the RPA at the same structures, 36 barriers of defects with H were on average 12% lower in r²SCAN, and 7 to 8% in HSE06 and DD-PBE0, while HISS's scattered by 12%. For 24 of bare vacancies, the root mean square difference was 5% in HSE06 and DD-PBE0, 10% in r²SCAN and 14% in HISS.", "lab_check": "We found no measured barrier or rate that is known to be this defect's, so these values are unchecked. Models of films' anneals and transistors' drift that were built on like calculations have missed their tests against measurements.", "cell": {"atoms": "In36 Ga24 Zn12 O102", "side_Å": 13.03, "film's_density_g/cm³": 6.15}, "site": "cell 4, site 78 (InGa2Zn), an O that was chosen at random, apart from its cell's others", "charges": [{"charge": "+1", "start": {"vacant_O_site_in_the_perfect_film": {"its_metals_(and_how_many_O_each_has)": "Ga at 1.88 Å (5 O), Zn at 1.98 Å (4 O), In at 2.12 Å (6 O), Ga at 2.22 Å (5 O)", "Bader_charge_e": -1.31, "electron's_potential_energy_over_the_mean_at_O_eV": 0.03}, "hydrogen_is": "H on metal", "hydrogen": [{"nearest_O_Å": 2.526, "its_metals": "Ga at 1.63 Å (4 O), In at 1.96 Å (5 O)", "Bader_charge_e": -0.46}]}, "search": "49 relaxations at neighbouring places, 27 NEBs and 35 saddles", "ionising": "It can give electrons to the conduction band, as it becomes a hydroxyl. In r²SCAN the lowest such way found has its top 1.55 eV over the start. That is only an upper bound, and has no rate, since the band lies well over its true edge at this k-point.", "hops": [{"hop": "H moves among the metals", "saddles_on_the_way": 3, "at_the_highest": "a rearrangement on the way", "H_moves_Å": [1.64], "film's_change": {"furthest_move": "O by 1.48 Å", "move_over_0.5_Å": "14 O, 1 Zn, 3 In and 3 Ga", "bonds_broken": "5 In–O, 5 Ga–O and 3 Zn–O", "bonds_made": "5 In–O, 1 Ga–O and 3 Zn–O"}, "saddle": {"its_unstable_mode_moves_most": "O", "hydrogen": [{"nearest_O_Å": 2.527, "its_metals": "Ga at 1.80 Å (5 O), In at 1.93 Å (4 O)", "Bader_charge_e": -0.48}], "moving_O's_metals": "Zn at 1.90 Å (3 O), In at 2.22 Å (6 O), Ga at 2.35 Å (5 O), In at 2.37 Å (6 O)", "atoms_within_3.5_Å_of_the_moving_O_xyz": "O 0.00 0.00 0.00; Zn 1.89 0.18 -0.18; In -0.93 1.70 -1.08; Ga -0.88 -1.63 -1.43; In -0.88 -1.28 1.79; O -2.11 -0.10 -1.71; O -1.84 -2.07 0.13; O 0.50 -1.09 -2.55; O -2.10 1.74 0.75; O 1.05 -2.16 1.75; Ga -0.79 1.99 2.10; Zn -3.00 -0.08 0.11; O -0.69 0.38 3.05; O 2.65 1.75 -1.10; O 3.15 -0.28 1.17", "imaginary_wavenumber_cm⁻¹": 77}, "end": {"hydrogen_is": "H on metal", "hydrogen": [{"nearest_O_Å": 2.57, "its_metals": "Ga at 1.67 Å (3 O), In at 1.90 Å (5 O)", "Bader_charge_e": -0.46}]}, "end_over_the_start_eV": {"r²SCAN": 0.36, "HSE06": 0.15, "DD-PBE0": 0.13, "HISS": -0.15, "HSE06, relaxed": 0.1}, "barrier_eV": {"r²SCAN": 0.64, "HSE06": 0.41, "DD-PBE0": 0.38, "HISS": 0.1, "HSE06, relaxed": 0.38}, "barrier's_range_across_methods": {"eV": 0.53, "percent_of_their_mean": 140}, "zero-point_change_eV": 0.07, "rates": {"100 °C": {"prefactor_THz": 0.4, "log10_of_the_rate_per_second": {"r²SCAN": 3.0, "HSE06": 6.1, "DD-PBE0": 6.5, "HISS": 10.2, "HSE06, relaxed": 6.5}, "range_in_decades": 7.2, "H's_rate_over_D's": 1.2}, "250 °C": {"prefactor_THz": 0.55, "log10_of_the_rate_per_second": {"r²SCAN": 5.6, "HSE06": 7.8, "DD-PBE0": 8.1, "HISS": 10.7, "HSE06, relaxed": 8.1}, "range_in_decades": 5.1, "H's_rate_over_D's": 1.1}, "400 °C": {"prefactor_THz": 0.62, "log10_of_the_rate_per_second": {"r²SCAN": 7.0, "HSE06": 8.8, "DD-PBE0": 9.0, "HSE06, relaxed": 9.0}, "range_in_decades": 2.0, "H's_rate_over_D's": 1.1}}, "notes": ["No rate is given where the highest saddle counted, with its zero-point energy, is under 2kT, or where it would pass kT/h, as the theory then fails."]}, {"hop": "H moves among the metals", "saddles_on_the_way": 4, "H_moves_Å": [3.12], "film's_change": {"furthest_move": "O by 1.39 Å", "move_over_0.5_Å": "6 O, 2 In and 2 Ga", "bonds_broken": "5 In–O and 3 Ga–O", "bonds_made": "3 In–O and 1 Ga–O"}, "saddle": {"its_unstable_mode_moves_most": "H", "hydrogen": [{"nearest_O_Å": 2.308, "its_metals": "In at 1.70 Å (4 O), Zn at 1.88 Å (4 O)", "Bader_charge_e": -0.35}], "atoms_within_3.5_Å_of_the_moving_H_xyz": "H 0.00 0.00 0.00; In 1.69 -0.14 -0.04; Zn -1.84 0.16 0.31; O -1.55 -1.71 0.08; O -1.39 1.10 -1.56; O -1.38 1.47 1.64; O 1.80 1.89 0.53; Ga -0.05 -2.72 0.38; O 1.59 -2.11 1.00; Ga 0.19 2.45 1.51; O 1.87 -1.40 -1.86; In 0.29 2.55 -1.72; Zn -1.76 -0.21 -2.98", "imaginary_wavenumber_cm⁻¹": 87}, "end": {"hydrogen_is": "H on metal", "hydrogen": [{"nearest_O_Å": 2.253, "its_metals": "In at 1.75 Å (4 O), In at 2.03 Å (5 O)", "Bader_charge_e": -0.42}]}, "end_over_the_start_eV": {"r²SCAN": 0.38, "HSE06": 0.19, "DD-PBE0": 0.16, "HISS": -0.11, "HSE06, relaxed": 0.16}, "barrier_eV": {"r²SCAN": 1.22, "HSE06": 1.17, "DD-PBE0": 1.18, "HISS": 1.17}, "barrier's_range_across_methods": {"eV": 0.05, "percent_of_their_mean": 4}, "zero-point_change_eV": -0.02, "rates": {"100 °C": {"prefactor_THz": 81.0, "log10_of_the_rate_per_second": {"r²SCAN": -2.6, "HSE06": -1.9, "DD-PBE0": -2.0, "HISS": -1.9}, "range_in_decades": 0.7, "H's_rate_over_D's": 1.2}, "250 °C": {"prefactor_THz": 85.0, "log10_of_the_rate_per_second": {"r²SCAN": 2.2, "HSE06": 2.6, "DD-PBE0": 2.6, "HISS": 2.7}, "range_in_decades": 0.5, "H's_rate_over_D's": 1.1}, "400 °C": {"prefactor_THz": 88.0, "log10_of_the_rate_per_second": {"r²SCAN": 4.8, "HSE06": 5.2, "DD-PBE0": 5.1, "HISS": 5.2}, "range_in_decades": 0.4, "H's_rate_over_D's": 1.1}}, "notes": ["At the saddle, relaxing in HSE06 led to another structure, with a move of 0.8 Å, so that has no value."]}, {"hop": "from H on metal to a hydroxyl", "saddles_on_the_way": 2, "H_moves_Å": [2.52], "film's_change": {"furthest_move": "O by 0.74 Å", "move_over_0.5_Å": "1 O", "bonds_broken": "1 Ga–O", "bonds_made": "1 In–O"}, "saddle": {"its_unstable_mode_moves_most": "H", "hydrogen": [{"nearest_O_Å": 1.462, "its_metals": "Ga at 2.18 Å (4 O), In at 2.20 Å (5 O)", "Bader_charge_e": 0.0}], "atoms_within_3.5_Å_of_the_moving_H_xyz": "H 0.00 0.00 0.00; O -1.21 0.77 -0.31; Ga 1.96 0.27 0.93; In 1.25 -0.72 -1.67; Ga 0.01 2.12 -0.67; O 1.02 2.04 0.88; O -0.68 -1.63 -2.02; Zn -1.99 -0.27 -1.81; O 1.37 1.42 -1.96; O 1.27 0.05 2.68; Zn 0.17 -1.57 2.79; Zn 0.08 2.08 2.66; O 1.62 -2.84 -1.00; O -1.64 -1.08 2.82", "imaginary_wavenumber_cm⁻¹": 1414}, "end": {"hydrogen_is": "a hydroxyl", "hydrogen": [{"nearest_O_Å": 0.975, "next_O_Å": 2.63, "between_those_O_Å": 3.57, "nearest_O's_metals": "Ga at 1.98 Å (5 O), Zn at 2.09 Å (4 O), In at 2.42 Å (6 O)", "Bader_charge_e": 0.6}], "trapped_electrons": {"of_the_highest_filled_level": "Ga with 4 O has 21% (and gains 0.59 e), In with 4 O has 18% (and gains 0.53 e)", "closest_of_those_metals": "Ga–In at 2.60 Å, against 3.35 in the perfect film"}}, "end_over_the_start_eV": {"r²SCAN": 0.02, "HSE06": 0.02, "DD-PBE0": 0.05, "HISS": 0.25, "HSE06, relaxed": 0.0}, "barrier_eV": {"r²SCAN": 1.69, "HSE06": 1.74, "DD-PBE0": 1.78, "HISS": 2.06}, "barrier's_range_across_methods": {"eV": 0.36, "percent_of_their_mean": 20}, "zero-point_change_eV": -0.13, "rates": {"100 °C": {"prefactor_THz": 41000.0, "log10_of_the_rate_per_second": {"r²SCAN": -6.3, "HSE06": -6.8, "DD-PBE0": -7.4, "HISS": -11.2}, "range_in_decades": 4.9, "H's_rate_over_D's": 6.8}, "250 °C": {"prefactor_THz": 6900.0, "log10_of_the_rate_per_second": {"r²SCAN": -0.5, "HSE06": -0.9, "DD-PBE0": -1.3, "HISS": -4.0}, "range_in_decades": 3.5, "H's_rate_over_D's": 2.6}, "400 °C": {"prefactor_THz": 3800.0, "log10_of_the_rate_per_second": {"r²SCAN": 2.9, "HSE06": 2.6, "DD-PBE0": 2.3, "HISS": 0.2}, "range_in_decades": 2.7, "H's_rate_over_D's": 2.0}}, "notes": ["At the saddle, relaxing in HSE06 led to another structure, with a move of 0.5 Å, so that has no value.", "Its prefactor is unusually large, as the modes are much softer at the saddle. The harmonic rate may be too high, or another of its saddles may limit it."]}]}], "note_on_the_runs": "A run of rough relaxations has up to four, with the time of all and the steps of the longest.", "run_times": ["rough r²SCAN relaxations of a search, in our DFT code, 18 runs (174 atoms): 276 to 671 s each on 8 vCPUs (AMD EPYC, Intel Xeon).", "rough r²SCAN bands, with their saddles and descents, in our DFT code, 27 runs (174 atoms): 287 to 3,225 s each on 8 vCPUs (AMD EPYC).", "r²SCAN saddle search and single point, in our DFT code, 4 runs (174 atoms): 212 to 1,172 s each on 8 vCPUs (AMD EPYC, Intel Xeon).", "single points in HSE06, DD-PBE0, HISS, with the search for lower states, in our DFT code, 2 runs (174 atoms): 650 to 1,067 s each on 16 vCPUs (AMD EPYC, Intel Xeon).", "HSE06 saddle search and single point, in our DFT code, 3 runs (174 atoms): 61 to 98 s each on one H100.", "r²SCAN relaxation and single point, in our DFT code, 3 runs (174 atoms): 179 to 631 s each on 8 vCPUs (AMD EPYC, Intel Xeon).", "HSE06 relaxation and single point, in our DFT code (174 atoms): 433 s on 16 vCPUs (AMD EPYC).", "the whole cell's rough r²SCAN force constants, by finite differences, in our DFT code, 3 runs (174 atoms): 11,431 to 31,896 s each on 4 vCPUs (AMD EPYC, Intel Xeon).", "single points in HSE06, DD-PBE0, HISS, with the search for lower states, in our DFT code, 4 runs (174 atoms): 40 to 53 s each on one H100.", "HSE06 relaxation and single point, in our DFT code, 2 runs (174 atoms): 25 to 26 s each on one H100.", "the whole cell's rough r²SCAN force constants, by finite differences, in our DFT code, 3 runs (174 atoms): 196 to 208 s each on one H100.", "single points in r²SCAN, HSE06, DD-PBE0, HISS, with the search for lower states, in our DFT code, 3 runs (174 atoms): 42 to 64 s each on one H100."]}